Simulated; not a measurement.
{"formula": "Gd3Mg3PtGe2", "space_group": "P-62m", "property": "orbital make-up of the electronic states", "method": {"name": "r²SCAN, with Löwdin's projections of the states", "program": "our DFT code", "known_error": "In our tests on 61 crystals, our DFT code and VASP agreed within 0.05 eV on a centre and 1 point on a share nine times in ten, but another choice of orbitals often changes a share by 10 to 60% of itself, and typically moves a centre by 0.1 eV, or by 0.3 for an early metal's d and 0.7 for a metal's p."}, "notes": ["Our DFT code projects the states on free atoms' orbitals, made orthogonal by Löwdin's method, and our own script averages over energy, so counts and shares are approximate.", "A shell's centre is the mean energy of the middle 80% of its filled states, over all its element's atoms, and its marks are the means around their 10% and 90% points. Its count includes its share of the bonds, so a formally empty shell has one too.", "r²SCAN puts Gd's filled 4f states about 3 eV too high, and its empty ones too low.", "Energies are from the Fermi level, and states are counted down to −12 eV, or −17 for Gd 5d, Ge 4s and Ge 4p. A shell may have gaps between its marks, so its centre is a mean and needn't be a level. Weight in a distant band can pull a mark far out, and the centre too.", "Densities of states are of both spins, and are converged to about 5%, except beside narrow peaks and in dips. Those at the Fermi level are averaged over about 0.1 eV, so beside a steep edge they take in its tail.", "The rest of the states lies in shells that aren't named, such as most elements' outer s, or in no orbital, as between the atoms. Most metals' empty p shells aren't projected on, so their neighbours' counts and shares take in part of that weight.", "The d shell of Gd is wide enough to take in part of the neighbours' states, so its weight in the filled states and at the Fermi level can be too high.", "These states are calculated without spin–orbit coupling, which would split Gd 4f and Pt 5d.", "The remaining notes are on the crystal's structure and ground state.", "r²SCAN can choose the wrong magnetic order in a metal."], "caution": "The crystal's structure or ground state is in some doubt; see the notes after the results.", "structure": {"cell": {"a": 7.301, "c": 4.299}, "sites": [["Gd", "3f", 0.4127, 0, 0], ["Mg", "3g", 0.7615, 0, 0.5], ["Pt", "1a", 0, 0, 0], ["Ge", "2d", "1/3", "2/3", 0.5]], "relaxed_in": "r²SCAN", "starting_structure": "a guess, made by putting other elements into another crystal's structure, and relaxing or resizing it with learned potentials"}, "values": {"filled_shells": {"Gd 5d": {"electrons_per_atom": 2.3, "centre_eV": -2.06, "lower_mark_eV": -6.0, "upper_mark_eV": -0.3}, "Gd 4f": {"electrons_per_atom": 7.0, "centre_eV": -5.38, "lower_mark_eV": -5.4, "upper_mark_eV": -5.3}, "Pt 5d": {"electrons_per_atom": 9.2, "centre_eV": -3.29, "lower_mark_eV": -4.0, "upper_mark_eV": -2.5}, "Ge 4s": {"electrons_per_atom": 1.4, "centre_eV": -8.44, "lower_mark_eV": -9.0, "upper_mark_eV": -6.2}, "Ge 4p": {"electrons_per_atom": 3.5, "centre_eV": -2.11, "lower_mark_eV": -3.9, "upper_mark_eV": -0.9}}, "states_at_the_fermi_level_per_eV_per_atom": 0.42, "mean_states_per_eV_per_atom_in_ranges_from_the_fermi_level": {"−1.5 to 0 eV": 0.56, "−0.3 to 0 eV": 0.44, "0 to 0.3 eV": 0.3, "0 to 1.5 eV": 0.49}, "shares_at_the_fermi_level_percent": {"Gd 5d": 51, "Ge 4p": 12, "Pt 5d": 3, "Gd 4f": 2, "the rest": 31}, "states_at_the_fermi_level_per_eV_per_atom_of_its_element": {"Gd 5d": 0.65, "Gd 4f": 0.031, "Pt 5d": 0.13, "Ge 4s": 0.005, "Ge 4p": 0.23}}, "ground_state": {"method": "r²SCAN", "program": "our DFT code", "energy_above_hull_meV_per_atom": 0, "magnetic_order": "antiferromagnetic"}, "notes_on_the_results": {"notes": ["Within 1.5 eV of the Fermi level the density of states, per eV and atom and averaged over about 0.1 eV, is highest (1.81) at the upper end of that range. Within 1.5 eV of the Fermi level it is lowest (0.17) at +0.30 eV.", "The remaining notes are on the crystal's structure and ground state.", "In its magnetic order, a distortion shifts atoms by up to 0.01 Å, which is averaged out in the structure that is given."]}, "run_times": {"this_property": ["Our DFT code, r²SCAN single point with density of states (18 atoms, 120 k-points, 810-point k-mesh for the density of states, spin-polarised): 5.5 min on 16 vCPUs (Intel Xeon)."]}}